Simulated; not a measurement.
{"formula": "Cs2TiH4F10", "space_group": "P2_1/c", "property": "Bader charges", "method": {"name": "r²SCAN, with Bader's analysis of the density", "program": "our DFT code", "known_error": "In our tests on over 100 crystals, our DFT code's and VASP's mean charges of an element differed by 0.01 e in the median, and by about 0.3 e at most, in perchlorates, where our DFT code's match a calculation with all the electrons."}, "notes": ["Sites are numbered by element in the order of the structure's list, and are given only where an element's atoms differ by 0.05 e or more.", "A Bader charge is not an oxidation state: in a salt it's usually smaller, and in an alloy it also counts how the atoms share the space.", "Our own script averages the atoms' charges, and gives any maximum of the density on a bond between two like atoms of a non-metal or metalloid to those atoms.", "The remaining notes are on the crystal's structure and ground state.", "The gap of a halide in r²SCAN is typically 25 to 35% too narrow, by our tests."], "values": {"mean_charges_e": {"Cs": 0.95, "Ti": 2.55, "H": 0.75, "F": -0.75}, "charges_of_unlike_sites_e": {"F1": -0.72, "F2": -0.72, "F3": -0.71, "F4": -0.79, "F5": -0.79}, "mean_basin_volumes_Å3": {"Cs": 34.9, "Ti": 6.5, "H": 1.0, "F": 16.8}}, "structure": {"cell": {"a": 7.681, "b": 7.08, "c": 10.319, "beta": 115.69}, "sites": [["Cs", "4e", 0.368, 0.2157, 0.8343], ["Ti", "2a", 0, 0, 0], ["H", "4e", 0.1762, 0.5974, 0.9985], ["H", "4e", 0.2212, 0.7028, 0.7718], ["F", "4e", 0.0244, 0.7501, 0.4485], ["F", "4e", 0.0467, 0.582, 0.6868], ["F", "4e", 0.2631, 0.0341, 0.0635], ["F", "4e", 0.2794, 0.5068, 0.0328], ["F", "4e", 0.3393, 0.7275, 0.3204]], "relaxed_in": "r²SCAN", "starting_structure": "a guess, made by putting other elements into another crystal's structure, and relaxing or resizing it with learned potentials"}, "ground_state": {"method": "r²SCAN", "program": "our DFT code", "energy_above_hull_meV_per_atom": 0, "magnetic_order": "none"}, "run_times": {"this_property": ["Our DFT code, r²SCAN single point with Bader charges (34 atoms, 80 k-points): 28 s on 16 vCPUs (Intel Xeon)."]}}